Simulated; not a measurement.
{"formula": "LaPd8P2", "space_group": "C2/m", "property": "plasma frequency and Fermi velocity", "method": {"name": "r²SCAN", "program": "The DFT code and BoltzTraP2 26.3.1", "known_error": "In our tests on 28 metals, its plasma frequencies missed the measured ones by 13% in the median and were mostly too high, most of all in the magnets Fe and FeSn, at 1.7 and 2.6 times the measured."}, "notes": ["BoltzTraP2 interpolated the bands from 6532 irreducible k-points. The sums over the Fermi surface are at 300 K, without spin–orbit coupling. The plasma frequency is Drude's, unscreened. All electrons are taken to have one mean free path λ, which isn't calculated. Correlations that make electrons heavier are left out."], "values": {"plasma_frequency_eV": 3.27, "rms_fermi_velocity_1e5_m_per_s": 4.12, "resistivity_times_mean_free_path_1e-16_ohm_m2": 20.2, "lowest_plasma_frequency_eV": 2.9, "highest_plasma_frequency_eV": 3.64, "resistivity_times_mean_free_path_along_best_axis_1e-16_ohm_m2": 16.9, "resistivity_times_mean_free_path_along_worst_axis_1e-16_ohm_m2": 24.8}, "structure": {"cell": {"a": 11.889, "b": 4.09, "c": 9.321, "beta": 127.86}, "sites": [["La", "2a", 0, 0, 0], ["Pd", "4i", 0.0286, 0, 0.3733], ["Pd", "4i", 0.2616, 0, 0.9046], ["Pd", "4i", 0.321, 0, 0.6496], ["Pd", "4i", 0.34, 0, 0.3589], ["P", "4i", 0.4375, 0, 0.2118]], "relaxed_in": "r²SCAN", "starting_structure": "a guess, made by putting other elements into a known structure and scaling its cell"}, "ground_state": {"method": "r²SCAN", "program": "dft", "energy_above_hull_meV_per_atom": 0, "magnetic_order": "none"}, "notes_on_the_results": {"notes": ["The plasma frequency is 3.64 eV at 7° from the normal to the bc plane, 3.23 along b and 2.90 at 7° from c, with a root mean square of 3.27. On their own k-mesh, these sums have 0.39 states per eV and atom at the Fermi level.", "The resistivity times λ is 16.9 × 10⁻¹⁶ Ω m² at 9° from the normal to the bc plane, 20.5 along b and 24.8 at 9° from c, with a harmonic mean of 20.2."]}, "run_times": {"this_property": ["r²SCAN single point with band energies, 17 runs (11 atoms, 288 k-points): from 11 s (bands at 128 k-points) to 38 s (bands at 319 k-points) on 16 vCPUs, summing to 7.7 min.", "BoltzTraP2, band interpolation and Boltzmann transport, 4 runs (11 atoms, 7 bands): from 2 s (128 irreducible k-points) to 31 s (2,431 irreducible k-points) on 4 vCPUs (AMD EPYC), summing to 41 s.", "BoltzTraP2, band interpolation and Boltzmann transport (11 atoms, 7 bands, 6,532 irreducible k-points): 3.4 min on 32 vCPUs (AMD EPYC).", "Together these used 3.9 vCPU-hours."]}}